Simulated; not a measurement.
{"formula": "CaAu3Al2", "space_group": "Pnma", "property": "Bader charges", "method": {"name": "r²SCAN, with Bader's analysis of the density", "program": "our DFT code", "known_error": "In our tests on over 100 crystals, our DFT code's and VASP's mean charges of an element differed by 0.01 e in the median, and by about 0.3 e at most, in perchlorates, where our DFT code's match a calculation with all the electrons."}, "notes": ["Sites are numbered by element in the order of the structure's list, and are given only where an element's atoms differ by 0.05 e or more.", "A Bader charge is not an oxidation state: in a salt it's usually smaller, and in an alloy it also counts how the atoms share the space.", "Our own script averages the atoms' charges, and gives any maximum of the density on a bond between two like atoms of a non-metal or metalloid to those atoms.", "Electrons between the atoms, as in an electride, count as an atom's unless the density has a maximum there.", "The values leave out spin–orbit coupling."], "values": {"mean_charges_e": {"Ca": 1.49, "Au": -1.74, "Al": 1.87}, "charges_of_unlike_sites_e": {"Au1": -1.9, "Au2": -1.62, "Au3": -1.7}, "mean_basin_volumes_Å3": {"Ca": 14.9, "Au": 30.2, "Al": 7.3}}, "structure": {"cell": {"a": 12.999, "b": 5.449, "c": 6.785}, "sites": [["Ca", "4c", 0.0921, 0.25, 0.1775], ["Au", "4c", 0.2756, 0.25, 0.8807], ["Au", "4c", 0.319, 0.25, 0.4778], ["Au", "4c", 0.4891, 0.25, 0.9073], ["Al", "8d", 0.1472, 0.5, 0.6674]], "relaxed_in": "r²SCAN", "starting_structure": "a guess, made by putting other elements into another crystal's structure, and relaxing or resizing it with learned potentials"}, "ground_state": {"method": "r²SCAN", "program": "our DFT code", "energy_above_hull_meV_per_atom": 8, "magnetic_order": "none"}, "run_times": {"this_property": ["Our DFT code, r²SCAN single point with Bader charges (24 atoms, 210 k-points): 40 s on 16 vCPUs (Intel Xeon)."]}}